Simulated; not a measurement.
{"material": "Pm-3m RuAl(110) on P31c Si₃N₄(10-10)", "family": "metals on semiconductors and insulators", "design": {"substrate": "Si3N4 P31c", "film": "RuAl", "fit": 1}, "method": "One abrupt interface between two stoichiometric slabs in vacuum, at 0 K, with the film strained to the substrate. Indices are on the axes of each space group's standard setting. Each crystal was relaxed beforehand in r²SCAN+rVV10 in VASP. The learned potential PET-MAD ranked its faces and endings, and with D3 chose the arrangement, and but for magnetic metals and some other magnets set the film's thinning and inner displacements and each slab's far face, which DFT holds as they are. r²SCAN+rVV10 in our DFT code (PAW, 480 eV, dipole correction) relaxed up to 6 Å on each side of the interface, and the same atoms of each slab alone, for up to three pairs of endings. The values are those of the pair with the highest work of separation less the cost of its two cuts, which is the potential's less what the bare slabs gain in DFT. Band edges are those of the unstrained bulk crystals in HSE06, plus any spin–orbit shift from r²SCAN in VASP, lined up by the atoms' potentials in each slab's middle, and followed to the interface along any field there.", "check_against_measurements": {"summary": "The barriers were compared with published measurements on 249 pairs, whatever face was measured and with a pair's two barriers related by its measured gap, and were 0.45 eV off for electrons and 0.53 for holes (root mean square), with the largest misses on wide gaps. Their differences between two substrates under one metal beat predicting none, though for electrons only narrowly without the gaps of over 5 eV, but those between two metals on one substrate didn't: they were 0.44 eV off against 0.38, though 70% of those measured at 0.2 eV or more had the right sign. The works were compared with those of 62 pairs, mostly from liquid drops on ceramics or glass and then raised by 28% (the median by which the solid metals' calculated surface energies exceed their liquids' measured surface tensions), and were 0.76 J/m² too high on average, most of all on nitrides, SiC and diamond, and their differences were worse than predicting none (1.04 against 0.54 J/m²). The dipole is unchecked. Where two metals' barriers were calculated to differ by 0.65 eV or more, the measured difference was typically a third of that, so a ranking of metals is the calculation's, and may not hold in real contacts. The 25 electron barriers that were calculated at 0.6 eV or less, with 1.5 eV or more for holes, were 0.5 eV too low on average. About a fifth of the library was added after this comparison: most of its magnets, ordered alloys and semimetals, every crystal of over 24 atoms, and those with Pr, Nd or a noble gas. Eleven electron barriers with those metals, seven of them Cr's, were then 0.77 eV off, or 0.43 without Cr on BN, which was 2.2 eV too low. Three more were stopped unfinished.", "properties": {"electron barrier": {"bar": "missed, with an error in a change of substrate of 0.63 eV, against a bar of 0.40 and 1.31 for predicting no change", "least_change_taken_as_resolved": "0.65 eV"}, "hole barrier": {"bar": "missed, with an error in a change of substrate of 0.80 eV, against a bar of 0.40 and 1.71 for predicting no change", "least_change_taken_as_resolved": "0.8 eV"}}, "failed": {"a barrier's change between two metals on one substrate": "an error of 0.44 eV, against a bar of 0.40 and 0.38 for predicting no change", "work of separation": "an error in a change of 1.04 J/m², against a bar of 0.45 and 0.54 for predicting no change"}}, "known_limit": "Against measurements of liquid metals on crystals with a gap, this method's works of separation did worse than predicting no change. They are those of ideal, clean faces, and can be many times the measured ones, above all on diamond, SiC and nitrides.", "warnings": ["Only those faces of Si₃N₄ that have small cells were tried, so it may have one of lower energy.", "Nothing tests how far the two crystals would react in time, or whether this interface could be grown. Other faces, endings or oxygen contents can give very different values."], "caution": "Some of these results are doubtful; see the notes after them.", "substrate": {"formula": "Si3N4", "space_group": "P31c", "lattice_lengths_A": [7.744, 7.744, 5.614], "face": "(10-10)", "cells_in_the_ending": 1, "outer_planes_before_relaxing": "N₂, Si₂N at 0.5 Å, Si at 1.1 Å, Si at 1.7 Å (the cut goes through a plane of N₄, and leaves it partly filled, with N₂)", "on_the_relaxed_bare_face": "each element's outermost atom lies at a depth of 0.0 Å for N and 0.7 Å for Si", "hse06_gap_eV": 6.14, "r2scan_rvv10_gap_without_spin_orbit_coupling_eV": 5.31, "spin_orbit_coupling_included": false, "bare_ionisation_energy_eV": 8.44, "bare_electron_affinity_eV": 2.29}, "film": {"formula": "RuAl", "space_group": "Pm-3m", "lattice_lengths_A": [2.979, 2.979, 2.979], "face": "(110)", "cells_in_the_ending": 1, "outer_planes_before_relaxing": "RuAl, RuAl at 2.1 Å", "on_the_relaxed_bare_face": "each element's outermost atom lies at a depth of 0.0 Å for Ru and 0.0 Å for Al", "note": "The lattice lengths are the unstrained crystal's, and the bare levels the strained film's.", "bare_work_function_eV": 4.86}, "fit": "11 cells of RuAl(110) on 3 of Si₃N₄(10-10), with [1-13] along [1-213], in 130.4 Å² and 384 atoms; the film is strained by −1.6% and −4.0% in the plane and +2.2% along its normal", "values": {"electron_barrier_eV": 4.01, "hole_barrier_eV": 2.14, "work_of_separation_J_per_m2": 2.53, "shortest_distance_across_A": 1.92, "interface_dipole_eV": -1.44}, "standard_errors": {}, "definitions": {"electron_barrier_eV": "The substrate's conduction edge less the Fermi level.", "hole_barrier_eV": "The Fermi level less the substrate's valence edge.", "work_of_separation_J_per_m2": "The energy to part the interface into two relaxed slabs, with the film still strained.", "shortest_distance_across_A": "The shortest distance between an atom of the substrate and one of the film.", "interface_dipole_eV": "How far joining raises the film's levels against the substrate's, from where a common vacuum level puts them."}, "search": ["the learned potential PET-MAD, with D3's dispersion, relaxed 32 placings of 2 pairs of endings, and has a work of separation of 2.77 J/m² for this one", "Si₃N₄ ends, before relaxing and in one cell of its face, in N₂, Si₂N at 0.5 Å, Si at 1.1 Å, Si at 1.7 Å (the cut goes through a plane of N₄, and leaves it partly filled, with N₂)", "RuAl ends, before relaxing and in one cell of its face, in RuAl, RuAl at 2.1 Å"], "other_endings": ["in the same DFT with Si₃N₄ ending in Si, SiN at 0.7 Å, N₄ at 1.2 Å, Si at 1.7 Å (the cut goes through a plane of Si₂, and leaves it partly filled, with Si), which ranks 0.31 J/m² behind: electron barrier 4.29 eV, hole barrier 1.85 eV, dipole +0.05 eV and work of separation 1.99 J/m², with a bare ionisation energy of 6.66 eV for Si₃N₄ and Al–N nearest across (its joined cell's furthest atom, of Si, moved 0.91 Å; less sure, for states deep in a bare slab's gap)"], "bonding": "shortest distance across 1.92 Å (Al–N, the film's atom first); contacts within 1.17 times their covalent radii and 0.7 Å of both atoms' shortest: Al–N 7.7 per nm² at 1.92–2.17 Å, Ru–N 10.0 per nm² at 2.01–2.48 Å, Ru–Si 8.4 per nm² at 2.28–2.80 Å, Al–Si 4.6 per nm² at 2.49–2.70 Å", "structure": {"cell_A": [[5.614, 7.744, 0.0], [-11.227, 7.744, 0.0], [0.0, 0.0, 46.08]], "symbols": "N N N Si Si Si Si N N N N N Si Si Si Si N N N N N Si Si Si Si N N N N N N Si Si Si Si N N N N N Si Si Si Si N N N N N Si Si Si Si N N N N N N Si Si Si Si N N N N N Si Si Si Si N N N N N Si Si Si Si N N N N N N Si Si Si Si N N N N N Si Si Si Si N N N N N Si Si Si Si N N N N N N Si Si Si Si N N N N N Si Si Si Si N N N N N Si Si Si Si N N N N N N Si Si Si Si N N N N N Si Si Si Si N N N N N Si Si Si Si N N N N N N Si Si Si Si N N N N N Si Si Si Si N N N N N Si Si Si Si N N N N N N Si Si Si Si N N N N N Si Si Si Si N N N N N Si Si Si Si N N N N N N Si Si Si Si N N N N N Si Si Si Si N N N N N Si Si Si Si N N N Ru Al Ru Al Ru Al Ru Al Ru Al Ru Al Ru Al Ru Al Ru Al Ru Al Ru Al Ru Al Ru Al Ru Al Ru Al Ru Al Ru Al Ru Al Ru Al Ru Al Ru Al Ru Al Ru Al Ru Al Ru Al Ru Al Ru Al Ru Al Ru Al Ru Al Ru Al Ru Al Ru Al Ru Al Ru Al Ru Al Ru Al Ru Al Ru Al Ru Al Ru Al Ru Al Ru Al Ru Al Ru Al Ru Al Ru Al Ru Al Ru Al Ru Al Ru Al Ru Al Ru Al Ru Al Ru Al Ru Al Ru Al Ru Al Ru Al Ru Al Ru Al Ru Al Ru Al Ru Al Ru Al Ru Al", "substrate_atoms": 252, "positions_from_the_learned_potential_A": [[-2.83, 11.72, 7.47], [-4.77, 13.99, 6.89], [-4.1, 9.03, 7.07], [0.68, 7.75, 7.58], [-3.77, 13.07, 7.77], [-3.86, 10.31, 8.08], [-1.45, 11.32, 8.74], [-5.48, 10.54, 8.97], [-2.6, 10.15, 9.28], [-0.17, 7.74, 9.12], [-4.07, 13.3, 9.44], [-6.95, 5.07, 9.64], [-5.63, 6.18, 9.9], [-0.03, 9.18, 10.16], [-2.82, 12.98, 10.56], [-2.83, 9.98, 10.93], [-4.17, 8.93, 11.14], [-1.27, 9.4, 11.42], [-3.12, 11.59, 11.53], [-5.43, 14.29, 11.58], [-8.23, 6.52, 11.68], [-9.64, 7.45, 12.04], [-6.78, 6.43, 12.63], [-1.17, 9.37, 13.17], [-2.81, 11.84, 13.2], [-6.89, 4.9, 13.44], [-2.59, 10.2, 13.73], [-9.58, 7.74, 13.75], [-6.78, 7.74, 13.75], [-5.4, 10.2, 13.77], [-4.08, 12.64, 14.05], [-5.61, 4.09, 14.3], [-3.97, 9.37, 14.33], [-3.97, 14.17, 14.87], [-6.78, 7.43, 15.45], [-5.4, 14.24, 15.86], [-8.2, 6.54, 15.88], [-0.32, 11.62, 15.98], [-4.08, 9.43, 16.06], [-1.28, 8.9, 16.36], [-0.0, 10.05, 16.63], [-5.61, 5.22, 17.02], [-2.81, 9.09, 17.18], [-8.42, 6.17, 17.57], [-4.08, 12.77, 17.84], [-6.89, 5.56, 18.14], [-8.74, 7.74, 18.22], [-5.4, 10.41, 18.32], [-2.59, 10.37, 18.34], [-3.97, 11.3, 18.75], [-1.17, 10.3, 19.33], [-6.78, 5.5, 19.88], [-2.81, 7.97, 19.9], [-1.28, 8.77, 20.15], [-8.2, 6.32, 20.43], [-3.97, 11.62, 20.45], [-1.16, 11.62, 20.45], [-5.4, 14.07, 20.47], [-4.08, 8.77, 20.76], [-0.0, 7.97, 21.0], [-3.97, 13.24, 21.03], [-3.98, 10.3, 21.56], [-1.17, 11.29, 22.16], [-5.4, 10.36, 22.56], [-2.6, 10.38, 22.56], [-0.3, 7.79, 22.7], [-4.11, 13.28, 22.74], [-6.93, 5.0, 23.11], [-5.65, 6.15, 23.39], [0.07, 9.13, 23.73], [-2.88, 12.95, 23.9], [-2.85, 10.01, 24.22], [-4.11, 8.85, 24.59], [-1.25, 9.58, 24.77], [-3.3, 11.55, 24.86], [-5.42, 14.24, 24.98], [-8.29, 6.49, 25.02], [-9.68, 7.37, 25.63], [-6.95, 6.33, 26.09], [-1.13, 9.6, 26.47], [-3.54, 11.6, 26.56], [-1.99, 12.7, 27.09], [-2.72, 10.05, 27.08], [-0.87, 7.96, 26.96], [2.78, 3.97, 7.47], [0.84, 6.24, 6.89], [-9.71, 9.03, 7.07], [-4.94, 7.75, 7.58], [1.84, 5.33, 7.77], [1.75, 2.57, 8.08], [-7.07, 11.32, 8.74], [0.14, 2.8, 8.97], [-8.21, 10.15, 9.28], [-5.78, 7.74, 9.12], [1.54, 5.55, 9.44], [-6.95, 12.81, 9.64], [-5.63, 13.92, 9.9], [-5.65, 9.18, 10.16], [2.8, 5.23, 10.56], [-8.44, 9.98, 10.93], [-9.78, 8.93, 11.14], [-6.88, 9.4, 11.42], [2.49, 3.85, 11.53], [0.18, 6.54, 11.58], [2.99, 6.52, 11.68], [1.59, 7.45, 12.04], [4.45, 6.43, 12.63], [-6.78, 9.37, 13.17], [2.81, 4.09, 13.2], [-6.89, 12.64, 13.44], [-8.2, 10.2, 13.73], [1.64, 7.74, 13.75], [4.45, 7.74, 13.75], [0.22, 2.45, 13.77], [1.53, 4.9, 14.05], [-5.61, 11.84, 14.3], [-9.59, 9.37, 14.33], [1.64, 6.43, 14.87], [4.45, 7.43, 15.45], [0.22, 6.5, 15.86], [3.02, 6.54, 15.88], [-5.93, 11.62, 15.98], [-9.7, 9.43, 16.06], [-6.89, 8.9, 16.36], [-5.61, 10.05, 16.63], [-5.61, 12.97, 17.02], [-8.42, 9.09, 17.18], [2.81, 6.17, 17.57], [1.53, 5.03, 17.84], [-6.89, 13.3, 18.14], [2.49, 7.74, 18.22], [0.22, 2.66, 18.32], [-8.2, 10.37, 18.34], [1.64, 3.56, 18.75], [-6.78, 10.3, 19.33], [-6.78, 13.24, 19.88], [-8.42, 7.97, 19.9], [-6.89, 8.77, 20.15], [3.02, 6.32, 20.43], [1.64, 3.87, 20.45], [-6.78, 11.62, 20.45], [0.22, 6.32, 20.47], [-9.7, 8.77, 20.76], [-5.61, 7.97, 21.0], [1.64, 5.5, 21.03], [1.65, 2.56, 21.56], [-6.79, 11.29, 22.15], [0.24, 2.63, 22.54], [-8.2, 10.38, 22.58], [-5.95, 7.72, 22.71], [1.51, 5.58, 22.73], [-6.92, 12.77, 23.05], [-5.63, 13.9, 23.3], [-5.62, 9.09, 23.72], [2.77, 5.26, 23.85], [-8.47, 10.05, 24.28], [-9.7, 8.85, 24.57], [-6.88, 9.52, 24.83], [2.37, 3.91, 24.84], [0.27, 6.6, 24.99], [3.0, 6.55, 24.96], [1.68, 7.48, 25.66], [4.41, 6.41, 25.94], [-6.9, 9.45, 26.53], [2.65, 4.15, 26.53], [-6.99, 12.68, 26.79], [-8.38, 10.21, 26.96], [-7.17, 7.74, 27.13], [-2.83, 3.97, 7.47], [-4.77, 6.24, 6.89], [1.52, 9.03, 7.07], [-10.55, 7.75, 7.58], [-3.77, 5.33, 7.77], [1.75, 10.31, 8.08], [-1.45, 3.57, 8.74], [0.14, 10.54, 8.97], [-2.6, 2.41, 9.28], [5.45, 7.74, 9.12], [-4.07, 5.55, 9.44], [-1.34, 5.07, 9.64], [-0.02, 6.18, 9.9], [-0.03, 1.43, 10.16], [-2.82, 5.23, 10.56], [-2.83, 2.24, 10.93], [1.44, 8.93, 11.14], [-1.27, 1.65, 11.42], [-3.12, 3.85, 11.53], [-5.43, 6.54, 11.58], [-2.62, 6.52, 11.68], [-4.03, 7.45, 12.04], [-1.17, 6.43, 12.63], [-1.17, 1.63, 13.17], [-2.81, 4.09, 13.2], [-1.28, 4.9, 13.44], [-2.59, 2.45, 13.73], [-3.97, 7.74, 13.75], [-1.16, 7.74, 13.75], [0.22, 10.2, 13.77], [-4.08, 4.9, 14.05], [-0.0, 4.09, 14.3], [1.64, 9.37, 14.33], [-3.97, 6.43, 14.87], [-1.17, 7.43, 15.45], [-5.4, 6.5, 15.86], [-2.59, 6.54, 15.88], [-0.32, 3.87, 15.98], [1.53, 9.43, 16.06], [-1.28, 1.16, 16.36], [-0.0, 2.3, 16.63], [-0.0, 5.22, 17.02], [2.81, 9.09, 17.18], [-2.81, 6.17, 17.57], [-4.08, 5.03, 17.84], [-1.28, 5.56, 18.14], [-3.12, 7.74, 18.22], [0.22, 10.41, 18.32], [-2.59, 2.63, 18.34], [-3.97, 3.56, 18.75], [-1.17, 2.56, 19.33], [-1.17, 5.5, 19.88], [2.81, 7.97, 19.9], [-1.28, 1.03, 20.15], [-2.59, 6.32, 20.43], [-3.97, 3.87, 20.45], [-1.16, 3.87, 20.45], [-5.4, 6.32, 20.47], [1.53, 8.77, 20.76], [-0.0, 0.22, 21.0], [-3.97, 5.5, 21.03], [1.66, 10.31, 21.58], [-1.15, 3.58, 22.16], [0.24, 10.4, 22.56], [-2.58, 2.69, 22.63], [5.28, 7.73, 22.66], [-4.1, 5.55, 22.8], [-1.27, 5.07, 23.07], [0.03, 6.22, 23.33], [0.06, 1.33, 23.66], [-2.79, 5.26, 23.91], [-2.73, 2.31, 24.33], [1.56, 8.98, 24.65], [-1.15, 1.72, 24.79], [-2.98, 3.91, 25.02], [-5.48, 6.45, 25.13], [-2.61, 6.57, 25.06], [-4.06, 7.4, 25.6], [-1.13, 6.61, 25.95], [-0.58, 1.6, 26.43], [-2.48, 4.14, 26.65], [-1.06, 5.25, 27.02], [-1.66, 2.7, 27.15], [4.35, 7.74, 27.04], [-8.63, 6.57, 39.19], [-6.84, 4.81, 39.18], [-6.59, 6.21, 37.05], [-3.27, 12.9, 37.07], [-8.63, 6.57, 34.93], [-6.84, 4.81, 34.92], [-6.6, 6.21, 32.8], [-3.28, 12.9, 32.78], [-8.65, 6.58, 30.63], [-6.85, 4.8, 30.68], [-6.53, 6.15, 28.52], [-3.32, 13.02, 28.59], [4.13, 7.27, 39.19], [-5.31, 13.26, 39.18], [-5.05, 14.66, 37.05], [3.88, 5.86, 37.07], [4.13, 7.27, 34.93], [-5.31, 13.25, 34.92], [-5.05, 14.66, 32.76], [3.88, 5.86, 32.79], [4.14, 7.24, 30.65], [-5.31, 13.25, 30.49], [-5.04, 14.78, 28.26], [3.89, 5.81, 28.54], [0.56, 10.79, 39.19], [2.35, 9.03, 39.18], [-3.01, 2.69, 37.05], [0.3, 9.38, 37.07], [0.56, 10.79, 34.93], [2.34, 9.03, 34.92], [-3.01, 2.69, 32.8], [0.31, 9.38, 32.79], [0.54, 10.78, 30.67], [2.34, 9.0, 30.67], [-3.05, 2.7, 28.64], [0.42, 9.34, 28.57], [-3.52, 11.5, 39.19], [-1.74, 9.74, 39.18], [-1.48, 11.14, 37.05], [-3.78, 10.09, 37.07], [-3.52, 11.49, 34.93], [-1.74, 9.73, 34.92], [-1.49, 11.14, 32.8], [-3.78, 10.1, 32.78], [-3.51, 11.52, 30.6], [-1.74, 9.75, 30.68], [-1.33, 11.13, 28.34], [-3.85, 10.06, 28.64], [-7.61, 12.2, 39.19], [-5.82, 10.44, 39.18], [-5.56, 11.85, 37.05], [-7.86, 10.79, 37.07], [-7.61, 12.2, 34.93], [-5.82, 10.44, 34.92], [-5.57, 11.86, 32.75], [-7.86, 10.8, 32.77], [-7.61, 12.21, 30.59], [-5.8, 10.46, 30.6], [-5.45, 11.84, 28.13], [-7.74, 10.72, 28.7], [0.05, 7.98, 39.19], [1.84, 6.22, 39.18], [2.09, 7.62, 37.05], [-0.21, 6.57, 37.07], [0.05, 7.97, 34.93], [1.83, 6.21, 34.92], [2.09, 7.61, 32.78], [-0.2, 6.56, 32.78], [0.05, 7.96, 30.61], [1.84, 6.25, 30.59], [2.19, 7.64, 28.14], [-0.2, 6.65, 28.46], [-4.03, 8.68, 39.19], [-2.25, 6.92, 39.18], [-1.99, 8.33, 37.05], [-4.29, 7.27, 37.07], [-4.03, 8.68, 34.93], [-2.25, 6.92, 34.92], [-1.98, 8.33, 32.8], [-4.29, 7.27, 32.81], [-4.05, 8.68, 30.69], [-2.26, 6.93, 30.7], [-2.05, 8.39, 28.61], [-4.22, 7.2, 28.45], [-8.12, 9.38, 39.19], [-6.33, 7.62, 39.18], [-6.08, 9.03, 37.05], [-8.37, 7.97, 37.07], [-8.12, 9.38, 34.93], [-6.33, 7.62, 34.92], [-6.08, 9.04, 32.8], [-8.38, 7.97, 32.8], [-8.1, 9.36, 30.65], [-6.34, 7.6, 30.73], [-5.96, 8.83, 28.51], [-8.45, 7.97, 28.55], [-0.46, 5.16, 39.19], [1.32, 3.4, 39.18], [1.58, 4.81, 37.05], [-0.72, 3.75, 37.07], [-0.46, 5.16, 34.93], [1.32, 3.4, 34.92], [1.58, 4.8, 32.76], [-0.71, 3.76, 32.79], [-0.46, 5.17, 30.63], [1.33, 3.38, 30.57], [1.54, 4.85, 28.47], [-0.66, 3.77, 28.5], [-4.54, 5.86, 39.19], [-2.76, 4.1, 39.18], [-2.5, 5.51, 37.05], [-4.8, 4.45, 37.07], [-4.54, 5.86, 34.93], [-2.76, 4.1, 34.92], [-2.5, 5.51, 32.8], [-4.8, 4.45, 32.79], [-4.56, 5.88, 30.68], [-2.77, 4.12, 30.69], [-2.55, 5.53, 28.57], [-4.73, 4.45, 28.57], [-0.97, 2.34, 39.19], [-10.41, 8.33, 39.18], [1.07, 1.99, 37.05], [-1.23, 0.93, 37.07], [-0.97, 2.34, 34.93], [-10.41, 8.33, 34.92], [1.08, 1.99, 32.76], [-1.22, 0.93, 32.78], [-0.96, 2.37, 30.66], [-10.42, 8.35, 30.54], [1.12, 2.03, 28.22], [-1.25, 0.94, 28.75]], "relaxed_positions_A": [[-2.83, 11.72, 7.47], [-4.77, 13.99, 6.89], [-4.1, 9.03, 7.07], [0.68, 7.75, 7.58], [-3.77, 13.07, 7.77], [-3.86, 10.31, 8.08], [-1.45, 11.32, 8.74], [-5.48, 10.54, 8.97], [-2.6, 10.15, 9.28], [-0.17, 7.74, 9.12], [-4.07, 13.3, 9.44], [-6.95, 5.07, 9.64], [-5.63, 6.18, 9.9], [-0.03, 9.18, 10.16], [-2.82, 12.98, 10.56], [-2.83, 9.98, 10.93], [-4.17, 8.93, 11.14], [-1.27, 9.4, 11.42], [-3.12, 11.59, 11.53], [-5.43, 14.29, 11.58], [-8.23, 6.52, 11.68], [-9.64, 7.45, 12.04], [-6.78, 6.43, 12.63], [-1.17, 9.37, 13.17], [-2.81, 11.84, 13.2], [-6.89, 4.9, 13.44], [-2.59, 10.2, 13.73], [-9.58, 7.74, 13.75], [-6.78, 7.74, 13.75], [-5.4, 10.2, 13.77], [-4.08, 12.64, 14.05], [-5.61, 4.09, 14.3], [-3.97, 9.37, 14.33], [-3.97, 14.17, 14.87], [-6.78, 7.43, 15.45], [-5.4, 14.24, 15.86], [-8.2, 6.54, 15.88], [-0.32, 11.62, 15.98], [-4.08, 9.43, 16.06], [-1.28, 8.9, 16.36], [-0.0, 10.05, 16.63], [-5.61, 5.22, 17.02], [-2.81, 9.09, 17.18], [-8.42, 6.17, 17.57], [-4.08, 12.77, 17.84], [-6.89, 5.56, 18.14], [-8.74, 7.74, 18.22], [-5.4, 10.41, 18.32], [-2.59, 10.37, 18.34], [-3.97, 11.3, 18.75], [-1.17, 10.3, 19.33], [-6.78, 5.5, 19.88], [-2.81, 7.97, 19.9], [-1.28, 8.77, 20.15], [-8.2, 6.32, 20.43], [-3.97, 11.62, 20.45], [-1.16, 11.62, 20.45], [-5.4, 14.07, 20.47], [-4.08, 8.77, 20.76], [-0.0, 7.97, 21.0], [-3.97, 13.24, 21.03], [-3.98, 10.3, 21.56], [-1.17, 11.29, 22.16], [-5.4, 10.36, 22.56], [-2.6, 10.38, 22.56], [-0.29, 7.79, 22.7], [-4.11, 13.29, 22.74], [-6.94, 5.0, 23.11], [-5.66, 6.15, 23.39], [0.06, 9.14, 23.74], [-2.88, 12.96, 23.89], [-2.85, 10.02, 24.23], [-4.12, 8.87, 24.59], [-1.26, 9.59, 24.79], [-3.3, 11.57, 24.87], [-5.43, 14.25, 24.99], [-8.29, 6.5, 25.02], [-9.69, 7.38, 25.64], [-6.96, 6.33, 26.08], [-1.14, 9.59, 26.5], [-3.54, 11.61, 26.56], [-1.96, 12.71, 27.11], [-2.72, 10.09, 27.09], [-0.89, 7.95, 26.97], [2.78, 3.97, 7.47], [0.84, 6.24, 6.89], [-9.71, 9.03, 7.07], [-4.94, 7.75, 7.58], [1.84, 5.33, 7.77], [1.75, 2.57, 8.08], [-7.07, 11.32, 8.74], [0.14, 2.8, 8.97], [-8.21, 10.15, 9.28], [-5.78, 7.74, 9.12], [1.54, 5.55, 9.44], [-6.95, 12.81, 9.64], [-5.63, 13.92, 9.9], [-5.65, 9.18, 10.16], [2.8, 5.23, 10.56], [-8.44, 9.98, 10.93], [-9.78, 8.93, 11.14], [-6.88, 9.4, 11.42], [2.49, 3.85, 11.53], [0.18, 6.54, 11.58], [2.99, 6.52, 11.68], [1.59, 7.45, 12.04], [4.45, 6.43, 12.63], [-6.78, 9.37, 13.17], [2.81, 4.09, 13.2], [-6.89, 12.64, 13.44], [-8.2, 10.2, 13.73], [1.64, 7.74, 13.75], [4.45, 7.74, 13.75], [0.22, 2.45, 13.77], [1.53, 4.9, 14.05], [-5.61, 11.84, 14.3], [-9.59, 9.37, 14.33], [1.64, 6.43, 14.87], [4.45, 7.43, 15.45], [0.22, 6.5, 15.86], [3.02, 6.54, 15.88], [-5.93, 11.62, 15.98], [-9.7, 9.43, 16.06], [-6.89, 8.9, 16.36], [-5.61, 10.05, 16.63], [-5.61, 12.97, 17.02], [-8.42, 9.09, 17.18], [2.81, 6.17, 17.57], [1.53, 5.03, 17.84], [-6.89, 13.3, 18.14], [2.49, 7.74, 18.22], [0.22, 2.66, 18.32], [-8.2, 10.37, 18.34], [1.64, 3.56, 18.75], [-6.78, 10.3, 19.33], [-6.78, 13.24, 19.88], [-8.42, 7.97, 19.9], [-6.89, 8.77, 20.15], [3.02, 6.32, 20.43], [1.64, 3.87, 20.45], [-6.78, 11.62, 20.45], [0.22, 6.32, 20.47], [-9.7, 8.77, 20.76], [-5.61, 7.97, 21.0], [1.64, 5.5, 21.03], [1.65, 2.56, 21.57], [-6.79, 11.29, 22.16], [0.23, 2.63, 22.55], [-8.21, 10.39, 22.6], [-5.94, 7.73, 22.71], [1.52, 5.57, 22.73], [-6.92, 12.77, 23.05], [-5.64, 13.91, 23.31], [-5.62, 9.1, 23.72], [2.78, 5.26, 23.86], [-8.47, 10.07, 24.3], [-9.7, 8.87, 24.6], [-6.87, 9.52, 24.84], [2.39, 3.92, 24.88], [0.26, 6.59, 24.99], [3.01, 6.57, 24.96], [1.67, 7.46, 25.65], [4.4, 6.41, 25.95], [-6.85, 9.46, 26.55], [2.65, 4.14, 26.58], [-6.98, 12.68, 26.82], [-8.34, 10.2, 26.99], [-7.14, 7.72, 27.16], [-2.83, 3.97, 7.47], [-4.77, 6.24, 6.89], [1.52, 9.03, 7.07], [-10.55, 7.75, 7.58], [-3.77, 5.33, 7.77], [1.75, 10.31, 8.08], [-1.45, 3.57, 8.74], [0.14, 10.54, 8.97], [-2.6, 2.41, 9.28], [5.45, 7.74, 9.12], [-4.07, 5.55, 9.44], [-1.34, 5.07, 9.64], [-0.02, 6.18, 9.9], [-0.03, 1.43, 10.16], [-2.82, 5.23, 10.56], [-2.83, 2.24, 10.93], [1.44, 8.93, 11.14], [-1.27, 1.65, 11.42], [-3.12, 3.85, 11.53], [-5.43, 6.54, 11.58], [-2.62, 6.52, 11.68], [-4.03, 7.45, 12.04], [-1.17, 6.43, 12.63], [-1.17, 1.63, 13.17], [-2.81, 4.09, 13.2], [-1.28, 4.9, 13.44], [-2.59, 2.45, 13.73], [-3.97, 7.74, 13.75], [-1.16, 7.74, 13.75], [0.22, 10.2, 13.77], [-4.08, 4.9, 14.05], [-0.0, 4.09, 14.3], [1.64, 9.37, 14.33], [-3.97, 6.43, 14.87], [-1.17, 7.43, 15.45], [-5.4, 6.5, 15.86], [-2.59, 6.54, 15.88], [-0.32, 3.87, 15.98], [1.53, 9.43, 16.06], [-1.28, 1.16, 16.36], [-0.0, 2.3, 16.63], [-0.0, 5.22, 17.02], [2.81, 9.09, 17.18], [-2.81, 6.17, 17.57], [-4.08, 5.03, 17.84], [-1.28, 5.56, 18.14], [-3.12, 7.74, 18.22], [0.22, 10.41, 18.32], [-2.59, 2.63, 18.34], [-3.97, 3.56, 18.75], [-1.17, 2.56, 19.33], [-1.17, 5.5, 19.88], [2.81, 7.97, 19.9], [-1.28, 1.03, 20.15], [-2.59, 6.32, 20.43], [-3.97, 3.87, 20.45], [-1.16, 3.87, 20.45], [-5.4, 6.32, 20.47], [1.53, 8.77, 20.76], [-0.0, 0.22, 21.0], [-3.97, 5.5, 21.03], [1.66, 10.31, 21.58], [-1.16, 3.58, 22.17], [0.24, 10.4, 22.57], [-2.59, 2.7, 22.64], [5.3, 7.74, 22.67], [-4.11, 5.55, 22.79], [-1.27, 5.07, 23.07], [0.02, 6.21, 23.33], [0.05, 1.33, 23.68], [-2.8, 5.28, 23.91], [-2.75, 2.32, 24.34], [1.54, 8.98, 24.67], [-1.16, 1.73, 24.81], [-3.0, 3.93, 25.01], [-5.5, 6.45, 25.13], [-2.63, 6.59, 25.05], [-4.08, 7.41, 25.61], [-1.14, 6.62, 25.94], [-0.62, 1.64, 26.47], [-2.51, 4.18, 26.64], [-1.1, 5.27, 27.01], [-1.79, 2.71, 27.11], [4.37, 7.75, 27.07], [-8.62, 6.54, 39.26], [-6.83, 4.78, 39.25], [-6.58, 6.18, 37.11], [-3.26, 12.87, 37.13], [-8.62, 6.53, 34.99], [-6.83, 4.77, 34.98], [-6.59, 6.17, 32.86], [-3.27, 12.87, 32.82], [-8.64, 6.56, 30.67], [-6.84, 4.77, 30.74], [-6.49, 6.12, 28.56], [-3.3, 13.0, 28.63], [4.14, 7.24, 39.26], [-5.3, 13.22, 39.25], [-5.05, 14.63, 37.11], [3.88, 5.83, 37.13], [4.14, 7.24, 34.99], [-5.3, 13.22, 34.98], [-5.05, 14.63, 32.79], [3.88, 5.81, 32.86], [4.17, 7.2, 30.71], [-5.29, 13.21, 30.53], [-5.0, 14.78, 28.26], [3.94, 5.76, 28.58], [0.57, 10.76, 39.26], [2.35, 9.0, 39.25], [-3.01, 2.66, 37.11], [0.31, 9.35, 37.13], [0.57, 10.76, 34.99], [2.35, 9.0, 34.98], [-3.01, 2.66, 32.85], [0.31, 9.34, 32.82], [0.54, 10.75, 30.7], [2.35, 8.96, 30.75], [-3.01, 2.6, 28.7], [0.44, 9.3, 28.62], [-3.52, 11.46, 39.26], [-1.73, 9.7, 39.25], [-1.47, 11.11, 37.11], [-3.77, 10.05, 37.13], [-3.52, 11.46, 34.99], [-1.73, 9.7, 34.98], [-1.48, 11.11, 32.85], [-3.77, 10.06, 32.81], [-3.5, 11.49, 30.63], [-1.74, 9.72, 30.74], [-1.29, 11.1, 28.37], [-3.81, 10.04, 28.66], [-7.6, 12.17, 39.26], [-5.81, 10.41, 39.25], [-5.56, 11.81, 37.11], [-7.85, 10.76, 37.13], [-7.6, 12.17, 34.99], [-5.81, 10.41, 34.98], [-5.56, 11.83, 32.79], [-7.85, 10.77, 32.83], [-7.61, 12.18, 30.65], [-5.79, 10.43, 30.63], [-5.39, 11.82, 28.14], [-7.73, 10.7, 28.74], [0.06, 7.94, 39.26], [1.84, 6.18, 39.25], [2.1, 7.59, 37.11], [-0.2, 6.53, 37.13], [0.06, 7.94, 34.99], [1.84, 6.18, 34.98], [2.1, 7.58, 32.85], [-0.19, 6.53, 32.82], [0.05, 7.91, 30.65], [1.85, 6.22, 30.72], [2.2, 7.56, 28.15], [-0.2, 6.61, 28.46], [-4.03, 8.65, 39.26], [-2.24, 6.89, 39.25], [-1.99, 8.29, 37.11], [-4.28, 7.24, 37.13], [-4.03, 8.65, 34.99], [-2.24, 6.89, 34.98], [-1.98, 8.3, 32.85], [-4.29, 7.24, 32.85], [-4.05, 8.63, 30.69], [-2.26, 6.89, 30.76], [-2.0, 8.33, 28.69], [-4.16, 7.16, 28.36], [-8.11, 9.35, 39.26], [-6.32, 7.59, 39.25], [-6.07, 9.0, 37.11], [-8.36, 7.94, 37.13], [-8.11, 9.35, 34.99], [-6.32, 7.59, 34.98], [-6.07, 9.02, 32.85], [-8.37, 7.94, 32.85], [-8.09, 9.33, 30.69], [-6.35, 7.57, 30.78], [-5.92, 8.81, 28.54], [-8.42, 7.95, 28.58], [-0.45, 5.13, 39.26], [1.33, 3.37, 39.25], [1.59, 4.77, 37.11], [-0.71, 3.72, 37.13], [-0.45, 5.13, 34.99], [1.33, 3.37, 34.98], [1.58, 4.76, 32.83], [-0.71, 3.72, 32.83], [-0.45, 5.12, 30.62], [1.33, 3.34, 30.64], [1.58, 4.85, 28.57], [-0.64, 3.74, 28.45], [-4.54, 5.83, 39.26], [-2.75, 4.07, 39.25], [-2.5, 5.48, 37.11], [-4.79, 4.42, 37.13], [-4.54, 5.83, 34.99], [-2.75, 4.07, 34.98], [-2.49, 5.48, 32.85], [-4.79, 4.43, 32.83], [-4.56, 5.85, 30.68], [-2.79, 4.08, 30.76], [-2.54, 5.45, 28.63], [-4.69, 4.39, 28.6], [-0.96, 2.31, 39.26], [-10.41, 8.3, 39.25], [1.08, 1.96, 37.11], [-1.22, 0.9, 37.13], [-0.96, 2.31, 34.99], [-10.41, 8.29, 34.98], [1.08, 1.95, 32.8], [-1.21, 0.91, 32.83], [-0.97, 2.35, 30.69], [-10.4, 8.33, 30.58], [1.1, 2.05, 28.21], [-1.21, 0.87, 28.8]], "largest_force_eV_per_A": 0.066}, "notes_on_the_results": {"warnings": ["Si₃N₄'s bare levels, and so the dipole, are those of its partly filled plane, and may be far from a real surface's. So may the line-up, where the crystals hardly bond.", "Alone, the slab of Si₃N₄ has rearranged, moving an atom of N by 1.2 Å. Its bare levels are that slab's, and the work is measured against it."]}, "run_times": ["structure search with the learned potential PET-MAD and D3 (384 atoms): 2,046 s on 16 vCPUs (AMD EPYC).", "r²SCAN+rVV10 potentials and edges of a bulk crystal in our DFT code (28 atoms): 8 s on 16 vCPUs (AMD EPYC).", "HSE06 band edges of a bulk crystal in our DFT code (28 atoms): 12 s on 16 vCPUs (AMD EPYC).", "r²SCAN+rVV10 relaxation of a slab in our DFT code, 5 runs (132 to 384 atoms): 126 to 2,430 s each on 16 vCPUs (Intel Xeon).", "r²SCAN+rVV10 single point of a slab in our DFT code, 2 runs (384 atoms): 616 to 1,258 s each on 60 vCPUs (AMD EPYC, Intel Xeon).", "r²SCAN+rVV10 single point of a slab in our DFT code, 3 runs (132 to 252 atoms): 295 to 598 s each on 16 vCPUs (Intel Xeon)."]}